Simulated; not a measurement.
{"material": "I4/mcm Hf₂Ge(112) on F-43m BeSe(110)", "family": "metals on semiconductors and insulators", "design": {"substrate": "BeSe", "film": "Hf2Ge", "fit": 1}, "method": "One abrupt interface between two stoichiometric slabs in vacuum, at 0 K, with the film strained to the substrate. Indices are on the axes of each space group's standard setting. Each crystal was relaxed beforehand in r²SCAN+rVV10 in VASP. The learned potential PET-MAD ranked its faces and endings, and with D3 chose the arrangement, and but for magnetic metals and some other magnets set the film's thinning and inner displacements and each slab's far face, which DFT holds as they are. r²SCAN+rVV10 in our DFT code (PAW, 480 eV, dipole correction) relaxed up to 6 Å on each side of the interface, and the same atoms of each slab alone, for up to three pairs of endings. The values are those of the pair with the highest work of separation less the cost of its two cuts, which is the potential's less what the bare slabs gain in DFT. Band edges are those of the unstrained bulk crystals in HSE06, plus any spin–orbit shift from r²SCAN in VASP, lined up by the atoms' potentials in each slab's middle, and followed to the interface along any field there.", "check_against_measurements": {"summary": "The barriers were compared with published measurements on 249 pairs, whatever face was measured and with a pair's two barriers related by its measured gap, and were 0.45 eV off for electrons and 0.53 for holes (root mean square), with the largest misses on wide gaps. Their differences between two substrates under one metal beat predicting none, though for electrons only narrowly without the gaps of over 5 eV, but those between two metals on one substrate didn't: they were 0.44 eV off against 0.38, though 70% of those measured at 0.2 eV or more had the right sign. The works were compared with those of 62 pairs, mostly from liquid drops on ceramics or glass and then raised by 28% (the median by which the solid metals' calculated surface energies exceed their liquids' measured surface tensions), and were 0.76 J/m² too high on average, most of all on nitrides, SiC and diamond, and their differences were worse than predicting none (1.04 against 0.54 J/m²). The dipole is unchecked. Where two metals' barriers were calculated to differ by 0.65 eV or more, the measured difference was typically a third of that, so a ranking of metals is the calculation's, and may not hold in real contacts. The 25 electron barriers that were calculated at 0.6 eV or less, with 1.5 eV or more for holes, were 0.5 eV too low on average. About a fifth of the library was added after this comparison: most of its magnets, ordered alloys and semimetals, every crystal of over 24 atoms, and those with Pr, Nd or a noble gas. Eleven electron barriers with those metals, seven of them Cr's, were then 0.77 eV off, or 0.43 without Cr on BN, which was 2.2 eV too low. Three more were stopped unfinished.", "properties": {"electron barrier": {"bar": "missed, with an error in a change of substrate of 0.63 eV, against a bar of 0.40 and 1.31 for predicting no change", "least_change_taken_as_resolved": "0.65 eV"}, "hole barrier": {"bar": "missed, with an error in a change of substrate of 0.80 eV, against a bar of 0.40 and 1.71 for predicting no change", "least_change_taken_as_resolved": "0.8 eV"}}, "failed": {"a barrier's change between two metals on one substrate": "an error of 0.44 eV, against a bar of 0.40 and 0.38 for predicting no change", "work of separation": "an error in a change of 1.04 J/m², against a bar of 0.45 and 0.54 for predicting no change"}}, "known_limit": "Against measurements of liquid metals on crystals with a gap, this method's works of separation did worse than predicting no change. They are those of ideal, clean faces, and can be many times the measured ones, above all on diamond, SiC and nitrides. Our DFT code often warns that a k-mesh, which is shifted off Γ, lacks the crystal's symmetry. For 107 bulk crystals with that warning, the HSE06 gaps were within 0.1 eV of VASP's. Its effect on the slabs is untested.", "warnings": ["Nothing tests how far the two crystals would react in time, or whether this interface could be grown. Other faces, endings or oxygen contents can give very different values."], "caution": "Some of these results are doubtful; see the notes after them.", "substrate": {"formula": "BeSe", "space_group": "F-43m", "lattice_lengths_A": [5.156, 5.156, 5.156], "face": "(110)", "cells_in_the_ending": 1, "outer_planes_before_relaxing": "BeSe, BeSe at 1.8 Å", "on_the_relaxed_bare_face": "each element's outermost atom lies at a depth of 0.0 Å for Se and 0.5 Å for Be", "hse06_gap_eV": 3.34, "r2scan_rvv10_gap_without_spin_orbit_coupling_eV": 3.06, "spin_orbit_coupling_included": true, "bare_ionisation_energy_eV": 6.39, "bare_electron_affinity_eV": 3.05}, "film": {"formula": "Hf2Ge", "space_group": "I4/mcm", "lattice_lengths_A": [6.576, 6.576, 5.258], "face": "(112)", "cells_in_the_ending": 1, "outer_planes_before_relaxing": "Hf, Hf at 0.9 Å, Hf₂Ge₂ at 1.6 Å, Hf at 2.3 Å", "on_the_relaxed_bare_face": "each element's outermost atom lies at a depth of 0.0 Å for Hf and 1.1 Å for Ge", "note": "The lattice lengths are the unstrained crystal's, and the bare levels the strained film's.", "bare_work_function_eV": 3.17}, "fit": "2 cells of Hf₂Ge(112) on 5 of BeSe(110), with [11-1] along [001], in 94.0 Å² and 172 atoms; the film is strained by −2.0% and −3.5% in the plane and +1.7% along its normal", "values": {"electron_barrier_eV": 1.84, "hole_barrier_eV": 1.49, "work_of_separation_J_per_m2": 1.79, "shortest_distance_across_A": 2.27, "interface_dipole_eV": -1.72}, "standard_errors": {"work_of_separation_J_per_m2": 0.18, "electron_barrier_eV": 0.31, "hole_barrier_eV": 0.31, "interface_dipole_eV": 0.56, "shortest_distance_across_A": 0.02}, "definitions": {"electron_barrier_eV": "The substrate's conduction edge less the Fermi level.", "hole_barrier_eV": "The Fermi level less the substrate's valence edge.", "work_of_separation_J_per_m2": "The energy to part the interface into two relaxed slabs, with the film still strained.", "shortest_distance_across_A": "The shortest distance between an atom of the substrate and one of the film.", "interface_dipole_eV": "How far joining raises the film's levels against the substrate's, from where a common vacuum level puts them.", "standard_errors": "Rough allowances for tied endings, a field in a slab, charge in r²SCAN's bands or a semimetal's gap on the k-mesh. They aren't statistical, and leave out the method's own error."}, "search": ["the learned potential PET-MAD, with D3's dispersion, relaxed 48 placings of 3 pairs of endings, and has a work of separation of 1.61 J/m² for this one", "BeSe ends, before relaxing and in one cell of its face, in BeSe, BeSe at 1.8 Å", "Hf₂Ge ends, before relaxing and in one cell of its face, in Hf, Hf at 0.9 Å, Hf₂Ge₂ at 1.6 Å, Hf at 2.3 Å"], "other_endings": ["in the same DFT with Hf₂Ge ending in Hf, Hf₂Ge₂ at 0.7 Å, Hf at 1.4 Å, Hf at 2.3 Å, which ranks 0.26 J/m² behind: electron barrier 1.22 eV, hole barrier 2.12 eV, dipole −0.60 eV and work of separation 1.43 J/m², with a bare work function of 3.66 eV for Hf₂Ge and Ge–Be nearest across (its joined cell's furthest atom, of Be, moved 0.38 Å)", "in the same DFT with Hf₂Ge ending in Hf₂Ge₂, Hf at 0.7 Å, Hf at 1.6 Å, Hf₂Ge₂ at 2.3 Å, which ranks 0.42 J/m² behind: electron barrier 1.39 eV, hole barrier 1.94 eV, dipole −0.74 eV and work of separation 1.38 J/m², with a bare work function of 3.71 eV for Hf₂Ge and Ge–Be nearest across (its joined cell's furthest atom, of Se, moved 0.37 Å)", "another pair of endings ties with the first, in this ranking or in the potential's alone, so its values could have come first"], "bonding": "shortest distance across 2.27 Å (Ge–Be, the film's atom first); contacts within 1.17 times their covalent radii and 0.7 Å of both atoms' shortest: Ge–Be 4.3 per nm² at 2.27 Å, Hf–Be 20.2 per nm² at 2.50–3.07 Å, Hf–Se 18.1 per nm² at 2.61–3.27 Å", "structure": {"cell_A": [[0.0, 5.156, 0.0], [-18.227, 0.0, 0.0], [0.0, 0.0, 44.8]], "symbols": "Be Se Be Se Be Se Be Se Be Se Be Se Be Se Be Se Be Se Be Se Be Se Be Se Be Se Be Se Be Se Be Se Be Se Be Se Be Se Be Se Be Se Be Se Be Se Be Se Be Se Be Se Be Se Be Se Be Se Be Se Be Se Be Se Be Se Be Se Be Se Be Se Be Se Be Se Be Se Be Se Be Se Be Se Be Se Be Se Be Se Be Se Be Se Be Se Be Se Be Se Hf Hf Ge Ge Hf Hf Hf Hf Ge Ge Hf Hf Hf Hf Ge Ge Hf Hf Hf Hf Ge Ge Hf Hf Hf Hf Ge Ge Hf Hf Hf Hf Ge Ge Hf Hf Hf Hf Ge Ge Hf Hf Hf Hf Ge Ge Hf Hf Hf Hf Ge Ge Hf Hf Hf Hf Ge Ge Hf Hf Hf Hf Ge Ge Hf Hf Hf Hf Ge Ge Hf Hf", "substrate_atoms": 100, "positions_from_the_learned_potential_A": [[-12.76, 2.21, 7.67], [-14.58, 1.21, 7.13], [-14.58, 0.01, 9.0], [-12.76, 3.87, 9.07], [-12.76, 2.57, 10.89], [-14.58, 1.28, 10.87], [-14.58, 0.0, 12.69], [-12.76, 3.87, 12.69], [-12.76, 2.58, 14.52], [-14.58, 1.29, 14.52], [-14.58, 0.0, 16.34], [-12.76, 3.87, 16.34], [-12.76, 2.58, 18.16], [-14.58, 1.29, 18.16], [-14.58, 5.07, 19.91], [-12.74, 3.84, 19.96], [-12.73, 2.43, 21.66], [-14.58, 1.17, 21.8], [-14.59, 4.69, 23.63], [-12.67, 3.69, 23.42], [-9.11, 2.21, 7.67], [-10.93, 1.21, 7.13], [-10.93, 0.01, 9.0], [-9.11, 3.87, 9.07], [-9.11, 2.57, 10.89], [-10.94, 1.28, 10.87], [-10.94, 0.0, 12.69], [-9.11, 3.87, 12.69], [-9.11, 2.58, 14.52], [-10.94, 1.29, 14.52], [-10.94, 0.0, 16.34], [-9.11, 3.87, 16.34], [-9.11, 2.58, 18.16], [-10.94, 1.29, 18.16], [-10.93, 0.0, 19.97], [-9.1, 3.91, 19.93], [-9.11, 2.65, 21.69], [-10.89, 1.26, 21.84], [-10.5, 0.41, 24.03], [-8.92, 4.03, 23.41], [-5.47, 2.21, 7.67], [-7.29, 1.21, 7.13], [-7.29, 0.01, 9.0], [-5.47, 3.87, 9.07], [-5.47, 2.57, 10.89], [-7.29, 1.28, 10.87], [-7.29, 0.0, 12.69], [-5.47, 3.87, 12.69], [-5.47, 2.58, 14.52], [-7.29, 1.29, 14.52], [-7.29, 0.0, 16.34], [-5.47, 3.87, 16.34], [-5.47, 2.58, 18.16], [-7.29, 1.29, 18.16], [-7.3, 0.03, 19.98], [-5.47, 3.94, 19.96], [-5.47, 2.74, 21.73], [-7.26, 1.41, 21.86], [-8.24, 0.87, 23.84], [-5.47, 3.96, 23.63], [-1.82, 2.21, 7.67], [-3.64, 1.21, 7.13], [-3.64, 0.01, 9.0], [-1.82, 3.87, 9.07], [-1.82, 2.57, 10.89], [-3.64, 1.28, 10.87], [-3.65, 0.0, 12.69], [-1.82, 3.87, 12.69], [-1.82, 2.58, 14.52], [-3.65, 1.29, 14.52], [-3.65, 0.0, 16.34], [-1.82, 3.87, 16.34], [-1.82, 2.58, 18.16], [-3.65, 1.29, 18.16], [-3.64, 0.04, 19.98], [-1.84, 3.91, 19.93], [-1.83, 2.65, 21.69], [-3.68, 1.4, 21.88], [-2.68, 0.88, 23.87], [-2.03, 4.03, 23.41], [-16.4, 2.21, 7.67], [-18.23, 1.21, 7.13], [-18.22, 0.01, 9.0], [-16.4, 3.87, 9.07], [-16.4, 2.57, 10.89], [-18.23, 1.28, 10.87], [-18.23, 0.0, 12.69], [-16.4, 3.87, 12.69], [-16.4, 2.58, 14.52], [-18.23, 1.29, 14.52], [0.0, 0.0, 16.34], [-16.4, 3.87, 16.34], [-16.4, 2.58, 18.16], [-18.23, 1.29, 18.16], [-0.01, 0.0, 19.97], [-16.42, 3.84, 19.96], [-16.44, 2.43, 21.66], [-0.06, 1.26, 21.84], [-0.43, 0.41, 24.03], [-16.5, 3.69, 23.42], [-8.55, 3.09, 37.47], [-11.52, 3.09, 37.46], [-7.7, 0.49, 37.67], [-12.36, 0.5, 37.67], [-5.47, 1.77, 36.78], [-10.03, 0.34, 36.16], [-4.06, 4.26, 35.23], [-6.89, 4.26, 35.23], [-12.28, 1.66, 35.26], [-7.78, 1.66, 35.26], [-10.03, 3.07, 34.55], [-5.47, 1.57, 33.69], [-8.62, 0.37, 32.93], [-11.44, 0.37, 32.93], [-7.75, 2.94, 32.93], [-12.32, 2.94, 32.93], [-5.48, 4.32, 32.2], [-10.03, 2.82, 31.37], [-4.06, 1.62, 30.62], [-6.89, 1.61, 30.62], [-12.3, 4.2, 30.62], [-7.77, 4.19, 30.62], [-10.02, 0.42, 29.89], [-5.47, 4.05, 29.01], [-8.6, 2.86, 28.25], [-11.43, 2.9, 28.32], [-7.72, 0.28, 28.29], [-12.32, 0.33, 28.33], [-5.47, 1.64, 27.48], [-10.04, 0.19, 26.79], [-3.94, 4.11, 25.86], [-7.0, 4.11, 25.88], [-12.34, 1.58, 26.0], [-7.73, 1.56, 25.86], [-10.12, 2.88, 25.37], [-5.47, 1.4, 24.3], [-17.66, 3.09, 37.47], [-2.4, 3.09, 37.46], [-16.82, 0.49, 37.67], [-3.24, 0.5, 37.67], [-14.59, 1.77, 36.78], [-0.92, 0.34, 36.16], [-13.17, 4.26, 35.23], [-16.0, 4.26, 35.23], [-3.17, 1.66, 35.26], [-16.9, 1.66, 35.26], [-0.92, 3.07, 34.55], [-14.59, 1.57, 33.69], [-17.74, 0.37, 32.93], [-2.32, 0.37, 32.93], [-16.86, 2.94, 32.93], [-3.2, 2.94, 32.93], [-14.59, 4.32, 32.2], [-0.92, 2.82, 31.37], [-13.17, 1.62, 30.62], [-16.0, 1.61, 30.62], [-3.18, 4.2, 30.62], [-16.88, 4.19, 30.62], [-0.93, 0.42, 29.89], [-14.59, 4.12, 29.05], [-17.74, 2.9, 28.32], [-2.35, 2.86, 28.26], [-16.85, 0.33, 28.33], [-3.23, 0.27, 28.28], [-14.59, 1.72, 27.62], [-0.9, 0.19, 26.79], [-13.14, 4.2, 26.02], [-16.03, 4.2, 26.03], [-3.22, 1.56, 25.87], [-16.83, 1.57, 26.0], [-0.82, 2.88, 25.37], [-14.59, 1.91, 24.49]], "relaxed_positions_A": [[-12.76, 2.21, 7.67], [-14.58, 1.21, 7.13], [-14.58, 0.01, 9.0], [-12.76, 3.87, 9.07], [-12.76, 2.57, 10.89], [-14.58, 1.28, 10.87], [-14.58, 0.0, 12.69], [-12.76, 3.87, 12.69], [-12.76, 2.58, 14.52], [-14.58, 1.29, 14.52], [-14.58, 0.0, 16.34], [-12.76, 3.87, 16.34], [-12.76, 2.58, 18.16], [-14.58, 1.29, 18.16], [-14.58, 5.12, 19.98], [-12.74, 3.88, 19.96], [-12.66, 2.47, 21.64], [-14.58, 1.31, 21.83], [-14.58, 4.39, 24.09], [-12.62, 3.76, 23.54], [-9.11, 2.21, 7.67], [-10.93, 1.21, 7.13], [-10.93, 0.01, 9.0], [-9.11, 3.87, 9.07], [-9.11, 2.57, 10.89], [-10.94, 1.28, 10.87], [-10.94, 0.0, 12.69], [-9.11, 3.87, 12.69], [-9.11, 2.58, 14.52], [-10.94, 1.29, 14.52], [-10.94, 0.0, 16.34], [-9.11, 3.87, 16.34], [-9.11, 2.58, 18.16], [-10.94, 1.29, 18.16], [-10.9, 0.02, 20.01], [-9.09, 3.88, 19.96], [-9.05, 2.5, 21.69], [-10.88, 1.24, 21.86], [-11.3, 0.17, 24.72], [-8.74, 3.77, 23.47], [-5.47, 2.21, 7.67], [-7.29, 1.21, 7.13], [-7.29, 0.01, 9.0], [-5.47, 3.87, 9.07], [-5.47, 2.57, 10.89], [-7.29, 1.28, 10.87], [-7.29, 0.0, 12.69], [-5.47, 3.87, 12.69], [-5.47, 2.58, 14.52], [-7.29, 1.29, 14.52], [-7.29, 0.0, 16.34], [-5.47, 3.87, 16.34], [-5.47, 2.58, 18.16], [-7.29, 1.29, 18.16], [-7.28, 0.02, 20.01], [-5.47, 3.93, 19.92], [-5.47, 2.52, 21.52], [-7.2, 1.28, 21.87], [-9.16, 0.21, 24.7], [-5.47, 3.9, 23.8], [-1.82, 2.21, 7.67], [-3.64, 1.21, 7.13], [-3.64, 0.01, 9.0], [-1.82, 3.87, 9.07], [-1.82, 2.57, 10.89], [-3.64, 1.28, 10.87], [-3.65, 0.0, 12.69], [-1.82, 3.87, 12.69], [-1.82, 2.58, 14.52], [-3.65, 1.29, 14.52], [-3.65, 0.0, 16.34], [-1.82, 3.87, 16.34], [-1.82, 2.58, 18.16], [-3.65, 1.29, 18.16], [-3.66, 0.02, 20.01], [-1.85, 3.88, 19.96], [-1.88, 2.5, 21.69], [-3.74, 1.28, 21.87], [-1.78, 0.21, 24.7], [-2.2, 3.77, 23.47], [-16.4, 2.21, 7.67], [-18.23, 1.21, 7.13], [-18.22, 0.01, 9.0], [-16.4, 3.87, 9.07], [-16.4, 2.57, 10.89], [-18.23, 1.28, 10.87], [-18.23, 0.0, 12.69], [-16.4, 3.87, 12.69], [-16.4, 2.58, 14.52], [-18.23, 1.29, 14.52], [0.0, 0.0, 16.34], [-16.4, 3.87, 16.34], [-16.4, 2.58, 18.16], [-18.23, 1.29, 18.16], [-0.04, 0.02, 20.01], [-16.42, 3.88, 19.96], [-16.5, 2.47, 21.64], [-0.06, 1.24, 21.86], [0.36, 0.17, 24.72], [-16.54, 3.76, 23.54], [-8.54, 2.98, 37.66], [-11.51, 2.98, 37.66], [-7.7, 0.38, 37.87], [-12.35, 0.38, 37.87], [-5.47, 1.65, 36.98], [-10.03, 0.23, 36.35], [-4.05, 4.14, 35.42], [-6.88, 4.14, 35.42], [-12.28, 1.55, 35.45], [-7.78, 1.55, 35.45], [-10.03, 2.96, 34.75], [-5.47, 1.45, 33.88], [-8.62, 0.25, 33.12], [-11.43, 0.26, 33.12], [-7.74, 2.83, 33.13], [-12.31, 2.83, 33.12], [-5.47, 4.21, 32.39], [-10.03, 2.71, 31.56], [-4.06, 1.51, 30.81], [-6.88, 1.5, 30.81], [-12.29, 4.09, 30.81], [-7.76, 4.08, 30.81], [-10.01, 0.31, 30.08], [-5.47, 3.96, 29.19], [-8.59, 2.77, 28.41], [-11.44, 2.79, 28.5], [-7.7, 0.2, 28.43], [-12.33, 0.22, 28.56], [-5.47, 1.55, 27.59], [-10.07, 0.15, 27.02], [-3.9, 4.02, 25.98], [-7.04, 4.02, 25.98], [-12.39, 1.54, 26.15], [-7.75, 1.48, 25.93], [-10.15, 2.88, 25.49], [-5.47, 1.3, 24.33], [-17.66, 2.98, 37.66], [-2.4, 2.98, 37.66], [-16.81, 0.38, 37.87], [-3.24, 0.38, 37.87], [-14.58, 1.65, 36.98], [-0.91, 0.23, 36.35], [-13.17, 4.14, 35.42], [-16.0, 4.14, 35.42], [-3.16, 1.55, 35.45], [-16.89, 1.55, 35.45], [-0.91, 2.96, 34.75], [-14.58, 1.45, 33.88], [-17.73, 0.25, 33.12], [-2.32, 0.26, 33.12], [-16.86, 2.83, 33.13], [-3.2, 2.83, 33.12], [-14.59, 4.21, 32.39], [-0.91, 2.71, 31.56], [-13.17, 1.51, 30.81], [-16.0, 1.5, 30.81], [-3.18, 4.09, 30.81], [-16.88, 4.08, 30.81], [-0.93, 0.31, 30.08], [-14.58, 4.01, 29.26], [-17.73, 2.79, 28.5], [-2.35, 2.77, 28.41], [-16.84, 0.22, 28.56], [-3.24, 0.2, 28.43], [-14.58, 1.6, 27.82], [-0.87, 0.15, 27.02], [-13.17, 4.12, 26.29], [-15.99, 4.12, 26.29], [-3.19, 1.48, 25.93], [-16.77, 1.54, 26.15], [-0.79, 2.88, 25.49], [-14.58, 1.76, 24.58]], "largest_force_eV_per_A": 0.065}, "notes_on_the_results": {"warnings": ["The joined cell has rearranged, moving an atom of Be in BeSe by 2.2 Å, and another search could end elsewhere.", "The crystals have begun to react or mix, and the values include that. These atoms have lost at least half of their shortest bonds to their own crystal, and are bonded to the other: 4 Be of BeSe (from Se to Ge) and 1 Se of BeSe (from Be to Hf)."]}, "run_times": ["structure search with the learned potential PET-MAD and D3 (172 atoms): 390 s on 16 vCPUs (AMD EPYC).", "r²SCAN+rVV10 potentials and edges of a bulk crystal in our DFT code (2 atoms): 5 s on 16 vCPUs (Intel Xeon).", "HSE06 band edges of a bulk crystal in our DFT code (2 atoms): 9 s on 16 vCPUs (AMD EPYC).", "r²SCAN+rVV10 relaxation of a slab in our DFT code, 8 runs (72 to 172 atoms): 229 to 3,713 s each on 16 vCPUs (Intel Xeon).", "r²SCAN+rVV10 single point of a slab in our DFT code, 7 runs (72 to 172 atoms): 120 to 996 s each on 16 vCPUs (Intel Xeon)."]}